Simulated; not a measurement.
{"reaction": "OsO4 + H2 → OsO2(OH)2", "what": "[3+2] addition in the gas: the H–H bond of H2 splits between two oxo ligands, which reduces the Os.", "about": "One reaction of two uncharged molecules in the gas. The first is a precursor for atomic layer or chemical vapour deposition, a fragment of one or the product of its earlier exchanges, and the other a co-reactant, etchant, by-product or radical that it may meet. Such reactions run where doses overlap, and are only analogues of those on a surface. The reaction was listed by rule, so the same pair may react faster in another way, and its molecules may never have been made. Each is taken as a monomer, though some, such as BH3 and many of Al's, dimerise. Formulas show which atoms are joined, and no multiple bonds.", "method": {"program": "PySCF 2.15.1, in Gaussian basis sets with density fitting. Elements beyond Kr have scalar-relativistic core potentials, and lighter ones no relativity.", "search": "The learned potential OrbMol-v2 searched each molecule's shapes, conformers and spins. It sought the path from random guesses with the bonds half made, and by drawing the free molecules together, and followed each saddle down on both sides. Isomers of one complex are taken to interconvert freely.", "structures": "The lowest few forms of each molecule and the lowest path's saddles were relaxed in ωB97X-D3(BJ), in def2-TZVP with def2-SVP on C and H. So were that path's intermediates, and the reactants' complex and the deepest one where the potential binds them by over 34 kJ/mol, in one whole spin. That functional also gave the harmonic vibrations (by finite differences), the dipoles, the Mayer bond orders and the Hirshfeld charges, whose free atoms are spherical, spin-restricted Hartree–Fock ones.", "energies": "Single points on those structures in def2-TZVPD, with no counterpoise correction. ωB97M-V is the main method, and each molecule has the spin that is lowest in it. Open shells are unrestricted, and so is a singlet saddle, pair's complex or molecule with a partly filled d shell, where ωB97X-D3(BJ) finds that lower. Those states were tested for stability only in that functional, from which the others start. The d⁰ molecules of Cr, Ru and Os were tested too, unless a doubt says otherwise, but are taken as open shells only where all four functionals prefer that by 8 kJ/mol or more, since exact exchange favours it. Other singlet molecules are restricted and untested. r²SCAN has no exact exchange, and usually puts barriers too low. Spin–orbit coupling is left out, but for the levels of free O, OH and halogen atoms, which are from separate first-order PBE0 runs in our DFT code.", "CCSD(T)": "On restricted Hartree–Fock orbitals with a frozen core, in def2-TZVPP, plus MP2's change on going to def2-QZVPP. It isn't extrapolated to a complete basis. Transition metals' outer s and p shells, and the d shells of Ga to Br and In to I, are correlated in these valence bases with no counterpoise correction, which overbinds their saddles and complexes (by up to 26 kJ/mol, or 39%, in a few tests in MP2).", "thermal_terms": "Ideal gases at 1 bar, of rigid rotors with unscaled harmonic vibrations, each in one conformer. The entropy of modes under about 100 cm⁻¹ is damped by Grimme's formula. All the methods share these terms.", "rates": "Transition-state theory from the free reactants over each saddle, with Eckart's tunnelling. That is in series with their meeting, as hard spheres 5 Å across, and with the products' parting, by detailed balance with such a meeting (or for a single product, with its falling apart at kT/h). They're forward rates, in the limit of high pressure, with any complex in a steady state. An error of 10 kJ/mol changes one eightfold at 300 °C. The shared entropies' error can be tenfold too, and isn't in the spread."}, "known_errors": ["Against measurements on small molecules, ωB97M-V missed three of our five marks. Its reaction enthalpies are off by 7 kJ/mol on average (8%) in 27 cases with no transition metal, which passed, and by 20 (24%) in 14 with one, which missed. Its 16 rates of abstraction are off threefold on average, which passed. Its 12 other rates are off twentyfold, and their changes between like cases by 106%, which missed. The worst are its only two of transition metals: Ti(NMe2)4 with NH3 is ten million times too slow, for no known reason, and Fe(CO)4 with H2, which changes spin, 20,000 times too fast. Its 20 activation energies are off by 7 kJ/mol (42%), which missed. In that order CCSD(T), which lacks that Ti case, is off by 6%, 16%, elevenfold, eightfold and 21%. Four more cases have no calculated rate. Nearly all the rates are of silanes and germanes, and none is of Mo, W, Ru, Rh or Ir, nor of an exchange between centres, a silylation, an addition to an oxo or a transfer of O.", "In 47 random cases with a rate, most of them small, a separate search from other random starts gave one over ten times higher in 1 (2%), by 300,000 times, and over ten times lower in 2.", "DFT refines only the potential's lowest saddle for a stage, unless that fails. "], "molecules": {"OsO4": {"spin": "singlet", "charges_e": ["Os +0.97"], "dipole_D": 0.0, "symmetry_number": 12}, "H2": {"spin": "singlet", "reacting_bonds": ["H–H 0.76 Å, order 1.00"], "dipole_D": 0.0, "symmetry_number": 2}, "OsO2(OH)2": {"spin": "singlet", "reacting_bonds": ["H–O 0.98 Å, order 0.95", "H–O 0.97 Å, order 0.97"], "charges_e": ["Os +0.74"], "dipole_D": 2.45, "symmetry_number": 1}}, "the_parted_bond_in_the_product": "H–H 3.01 Å, order 0.00", "reaction_enthalpy_at_298_K_kJ_mol": {"ωB97M-V": -168.4, "PW6B95-D3(BJ)": -131.3, "PBE0-D3(BJ)": -128.5, "r²SCAN-D4": -64.8, "CCSD(T)": -105.6, "range": "103.6 kJ/mol, 87% of their mean size", "signs": "agree"}, "of_which_zero_point_kJ_mol": 32.5, "reaction_entropy_at_298_K_J_mol_K": -92.6, "ωB97M-V_reaction_free_energy_at_1_bar_kJ_mol": {"100 °C": -133.7, "200 °C": -124.1, "300 °C": -114.4, "400 °C": -104.7}, "paths": [{"whole_spin": "singlet", "tries": 192, "path": "The lowest found. A lower one may exist.", "stages": [{"saddle_between": "the reactants' complex and the product, by descents in DFT", "imaginary_mode_cm-1": "1189i", "enthalpy_over_the_free_reactants_at_298_K_kJ_mol": {"ωB97M-V": 100.1, "PW6B95-D3(BJ)": 99.5, "PBE0-D3(BJ)": 88.0, "r²SCAN-D4": 92.1, "CCSD(T)": 104.5, "range": "16.5 kJ/mol, 17% of their mean size", "signs": "agree"}, "of_which_zero_point_kJ_mol": 13.0, "entropy_at_298_K_J_mol_K": -112.1, "parting": ["H–H 0.91 Å, order 0.64"], "forming": ["H–O 1.48 Å, order 0.25", "H–O 1.48 Å, order 0.25"], "charge_on_the_first_reactants_atoms_e": -0.08, "structure_Å": "Os 0.00 0.00 0.00; O 0.17 1.62 -0.60; O 1.41 -0.90 -0.22; O -0.68 -0.02 1.54; O -1.18 -0.36 -1.22; H -0.77 1.64 -1.74; H -1.27 0.92 -1.96"}]}], "rates": {"°C": [100, 200, 300, 400], "log10_rate_constant_cm3_per_molecule_and_s": {"ωB97M-V": [-25.8, -22.9, -21.0, -19.6], "PW6B95-D3(BJ)": [-25.7, -22.8, -20.9, -19.5], "PBE0-D3(BJ)": [-24.1, -21.6, -19.9, -18.6], "r²SCAN-D4": [-24.7, -22.0, -20.2, -19.0], "CCSD(T)": [-26.4, -23.4, -21.4, -19.9], "range": [2.3, 1.8, 1.5, 1.3]}, "ωB97M-V_log10_chance_per_collision": [-17.0, -14.2, -12.3, -10.9], "ωB97M-V_limited_at_300_°C_by": "a saddle", "ωB97M-V_tunnelling_factor_at_the_highest_saddle": [2.9, 1.8, 1.5, 1.3]}, "doubts": ["A single product has to lose its energy in collisions, so at a reactor's low pressure the rate can be far lower, or the product may fall apart in another way."], "run_times": ["search over shapes, conformers and spins, with the learned potential OrbMol-v2, 3 runs (2 to 7 atoms): 12 to 32 s each on 4 vCPUs (AMD EPYC, Intel Xeon).", "ωB97X-D3(BJ) relaxations and vibrations, and single points in four functionals, in PySCF, 2 runs (5 atoms): 267 to 1,652 s each on 8 vCPUs (AMD EPYC, Intel Xeon).", "ωB97X-D3(BJ) relaxations and vibrations, and single points in four functionals, in PySCF (2 atoms): 8 s on 4 vCPUs (AMD EPYC).", "ωB97X-D3(BJ) relaxations and vibrations, and single points in four functionals, in PySCF (7 atoms): 2,529 s on 16 vCPUs (AMD EPYC).", "search for a reaction's path, with the learned potential OrbMol-v2, 2 runs (7 atoms): 156 to 174 s each on 16 vCPUs (AMD EPYC).", "ωB97X-D3(BJ) saddle search and vibrations, and single points in four functionals, in PySCF (7 atoms): 622 s on 8 vCPUs (Intel Xeon).", "CCSD(T) in a triple-zeta basis, and MP2 in that and a quadruple-zeta one, in PySCF, 3 runs (5 to 7 atoms): 226 to 504 s each on 8 vCPUs (AMD EPYC, Intel Xeon).", "CCSD(T) in a triple-zeta basis, and MP2 in that and a quadruple-zeta one, in PySCF (2 atoms): 4 s on 4 vCPUs (AMD EPYC)."]}